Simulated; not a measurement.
{"subject": "Diffusion of B along the coincidence interface of Rh(111) with TiN(001)", "series": ["Solutes and the host's own atoms diffusing along the coincidence interface of Rh(111) with TiN(001), in which the moving element changes", "Diffusion of B along interfaces of Rh (fcc), in which the liner or cap changes"], "method": "Plane-wave PAW r²SCAN, at a cutoff of 510 eV, with no spin–orbit coupling, zero-point energy, tunnelling or entropy. The periodic cell has 184 sites and one defect, 9.7 Å from its images. Its size is fixed, as are the atoms at its second interface, 13.3 Å away through the Rh and 8.7 Å on the other side. The perfect crystal's cell has 108 sites, and meshes that are about as dense. A learned potential proposed the defect's forms and the hops between them, some of several atoms at once, from 4.5 Å into the Rh, where heights are negative, to 1.0 Å beyond the interface. The guest wasn't tried on the sites of the TiN or inside that, where it may lie lower. An optimiser of ours then relaxed on r²SCAN's forces the forms that might be lowest, and the forms and saddles of the lowest routes, aiming at 0.03 eV/Å, on 4 k-points and with a Gaussian smearing of 0.25 eV. Those runs had no spin. Hops in which atoms pass from site to site in a ring round the cell were left out. Each relaxed hop was traced from end to end, in steps that move no atom by more than about 1 Å, so a short one may have no points but its ends and its top. No frequencies were calculated. Each energy is a single point on 25 k-points, with a search for lower electronic states, extrapolated from a smearing of 0.15 eV. There the program solves a few k-points and interpolates to the rest, and the search's trials take a coarser mesh. The other methods are such single points on r²SCAN's deciding structures, on 25 k-points, scaled to their own volume of Rh: PBEsol (480 eV, lengths × 0.9943) and RPBE (480 eV, lengths × 1.0142). Lengths, charges and moments are r²SCAN's. A route is a chain of hops that carries B on without end, at least partly along the named direction, and its migration barrier is its highest point over that defect's lowest form. Each activation energy counts from the lowest state in its own cell, so where the interface binds the mover it can have a higher one than the crystal and still carry more. An activation energy adds the cost of forming that defect from the lowest state of B in the same cell, with the host's atoms taken from or given to the perfect crystal. B was made to travel only as an interstitial.", "known_errors": "In random cases without a gap, a second search, twice as hard and on another potential, changed the easiest direction's value by 0.03 eV on average (2% of the mean value), and by over 0.1 eV in 4 of 32, and the other direction's by 0.02 eV on average (1% of the mean value), and by over 0.1 eV in 3 of 32. In tests, mostly of metals' grain boundaries, a new search in a cell of about twice the area changed the easiest direction's value by 0.15 eV on average (8% of the mean value), and by over 0.1 eV in 7 of 12, and the other direction's by 0.13 eV on average (6% of the mean value), and by over 0.1 eV in 3 of 11. One ordered boundary or interface at 0 K isn't a real one, which is more disordered and has many routes.", "lab_check": "This sort missed its lab check, of activation energies along wires' interfaces. Differences between liners or caps were off by 0.39 eV, or 128% of their measured size. Real liners and caps are often amorphous, and ours are crystals.", "clean_interface": {"method": "r²SCAN", "surface_cells_of_wire_and_partner": [16, 11], "angle_between_their_shortest_lattice_vectors_deg": 4.3, "wire_strain_percent": 0, "partner_principal_strains_percent": [2.4, -0.8], "wire_thickness_A": 13.3, "partner_thickness_A": 8.7, "wire_atoms_in_a_full_layer": 16, "wire_atoms_added_at_the_interface": 0, "wires_outer_layers": [{"atoms": 16, "spacing_from_the_partners_first_layer_A": 2.33}], "pairs_across_the_interface": {"Rh-N": {"shortest_A": 2.12, "within_2.56_A": {"pairs_per_nm2": 5.0, "mean_A": 2.19}}, "Rh-Ti": {"shortest_A": 2.45, "within_3.62_A": {"pairs_per_nm2": 45.0, "mean_A": 2.95}}}, "work_of_separation_J_m2": 2.17, "work_of_parting_one_layer_within_the_wire_J_m2": 3.82, "found_by": "learned potentials' searches over translations and the number of the wire's atoms, with the lowest forms relaxed in r²SCAN. The orientation and termination were chosen, and the interface was kept sharp."}, "in_the_perfect_crystal": [{"defect": "B on a site", "searched": {"PET-MAD": {"starts": 5, "forms": 1}, "r²SCAN": {"forms": 1}}, "forms": [{"form": "A", "B": {"neighbours_A": {"Rh": [2.03, 2.03, 2.03, 2.03]}, "next_atom_beyond_those_A": 2.49, "Voronoi_volume_A3": 12.1, "from_the_nearest_Rh_site_A": 1.3, "Bader_charge_e": 0.33}, "over_the_lowest_form_eV": {"r²SCAN": 0.0}}], "lowest_form_over_the_lowest_state_of_B_here_eV": {"r²SCAN": 1.23, "PBEsol": 1.35, "RPBE": 1.25}}, {"defect": "B as an interstitial", "searched": {"PET-MAD": {"starts": 23, "forms": 2, "paths": 8}, "r²SCAN": {"forms": 2, "paths": 1, "further_tops_looked_at": 4}}, "forms": [{"form": "A", "B": {"neighbours_A": {"Rh": [2.03, 2.03, 2.03, 2.03, 2.03, 2.03]}, "next_atom_beyond_those_A": 3.32, "Voronoi_volume_A3": 8.3, "Bader_charge_e": 0.31}, "over_the_lowest_form_eV": {"r²SCAN": 0.0}}], "lowest_form_over_the_lowest_state_of_B_here_eV": {"r²SCAN": 0.0, "PBEsol": 0.0, "RPBE": 0.0}, "main_hops": [{"hop": 1, "between_forms": ["A", "A"], "atoms_that_move_A": [["B", 2.69]], "B_at_the_top": {"neighbours_A": {"Rh": [1.88, 1.88, 1.88, 1.98]}, "next_atom_beyond_those_A": 2.97, "Voronoi_volume_A3": 10.0, "Bader_charge_e": 0.87}, "top_over_its_two_ends_eV": {"r²SCAN": [2.17, 2.17]}, "top_over_the_lowest_form_eV": {"r²SCAN": 2.17}}], "lowest_route_in_any_direction": {"hops_in_a_repeat": 1, "repeat_A": 2.69, "highest_hop": 1, "migration_barrier_eV": {"r²SCAN": 2.17, "PBEsol": 2.31, "RPBE": 2.04}}}], "at_the_interface": [{"defect": "B on a site", "searched": {"PET-MAD": {"starts": 48, "forms": 34}, "r²SCAN": {"forms": 2}}, "forms": [{"form": "A", "B": {"height_A": -1.96, "neighbours_A": {"Rh": [2.02, 2.05, 2.07, 2.07, 2.22]}, "next_atom_beyond_those_A": 2.99, "Voronoi_volume_A3": 11.9, "from_the_nearest_Rh_site_A": 1.55, "Bader_charge_e": 0.23}, "over_the_lowest_form_eV": {"r²SCAN": 0.0}}], "lowest_form_over_the_lowest_state_of_B_here_eV": {"r²SCAN": 1.22, "PBEsol": 1.38, "RPBE": 1.22}}, {"defect": "B as an interstitial", "searched": {"PET-MAD": {"starts": 224, "forms": 40, "paths": 401}, "r²SCAN": {"forms": 7, "paths": 4, "further_tops_looked_at": 1}}, "forms": [{"form": "A", "B": {"height_A": -0.05, "neighbours_A": {"N": [1.42]}, "next_atom_beyond_those_A": 2.01, "Voronoi_volume_A3": 8.5, "Bader_charge_e": 0.84}, "over_the_lowest_form_eV": {"r²SCAN": 0.0}}, {"form": "B", "B": {"height_A": -0.03, "neighbours_A": {"N": [1.41]}, "next_atom_beyond_those_A": 2.02, "Voronoi_volume_A3": 8.6, "Bader_charge_e": 0.84}, "over_the_lowest_form_eV": {"r²SCAN": 0.01}}, {"form": "C", "B": {"height_A": -0.06, "neighbours_A": {"N": [1.42]}, "next_atom_beyond_those_A": 2.0, "Voronoi_volume_A3": 8.6, "Bader_charge_e": 0.85}, "over_the_lowest_form_eV": {"r²SCAN": 0.09}}, {"form": "D", "B": {"height_A": -2.11, "neighbours_A": {"Rh": [2.03, 2.06, 2.07, 2.08, 2.08, 2.08]}, "next_atom_beyond_those_A": 3.29, "Voronoi_volume_A3": 8.9, "Bader_charge_e": 0.21}, "over_the_lowest_form_eV": {"r²SCAN": 0.44}}, {"form": "E", "B": {"height_A": -2.14, "neighbours_A": {"Rh": [2.03, 2.04, 2.04, 2.08, 2.09, 2.09]}, "next_atom_beyond_those_A": 3.29, "Voronoi_volume_A3": 8.8, "Bader_charge_e": 0.23}, "over_the_lowest_form_eV": {"r²SCAN": 0.54}}, {"form": "F", "B": {"height_A": -2.14, "neighbours_A": {"Rh": [2.02, 2.04, 2.06, 2.07, 2.07, 2.09]}, "next_atom_beyond_those_A": 3.32, "Voronoi_volume_A3": 8.7, "Bader_charge_e": 0.24}, "over_the_lowest_form_eV": {"r²SCAN": 0.55}}, {"form": "G", "B": {"height_A": -2.19, "neighbours_A": {"Rh": [2.0, 2.03, 2.07, 2.08, 2.08, 2.09]}, "next_atom_beyond_those_A": 3.26, "Voronoi_volume_A3": 8.8, "Bader_charge_e": 0.25}, "over_the_lowest_form_eV": {"r²SCAN": 0.58}}], "lowest_form_over_the_lowest_state_of_B_here_eV": {"r²SCAN": 0.0, "PBEsol": 0.0, "RPBE": 0.0}, "main_hops": [{"hop": 1, "between_forms": ["E", "D"], "atoms_that_move_A": [["B", 2.73]], "B_at_the_top": {"height_A": -2.03, "neighbours_A": {"Rh": [1.86, 1.89, 2.15, 2.19, 2.32, 2.41]}, "next_atom_beyond_those_A": 2.99, "Voronoi_volume_A3": 9.6, "Bader_charge_e": 0.52}, "top_over_its_two_ends_eV": {"r²SCAN": [1.35, 1.45]}, "top_over_the_lowest_form_eV": {"r²SCAN": 1.89}}, {"hop": 2, "between_forms": ["G", "F"], "atoms_that_move_A": [["B", 2.6]], "B_at_the_top": {"height_A": -1.77, "neighbours_A": {"Rh": [1.89, 1.9, 2.0, 2.07]}, "next_atom_beyond_those_A": 2.8, "Voronoi_volume_A3": 10.3, "Bader_charge_e": 0.66}, "top_over_its_two_ends_eV": {"r²SCAN": [1.37, 1.4]}, "top_over_the_lowest_form_eV": {"r²SCAN": 1.95}}, {"hop": 3, "between_forms": ["E", "G"], "atoms_that_move_A": [["B", 2.7]], "B_at_the_top": {"height_A": -2.13, "neighbours_A": {"Rh": [1.86, 1.89, 2.18, 2.23, 2.25, 2.26]}, "next_atom_beyond_those_A": 3.08, "Voronoi_volume_A3": 9.4, "Bader_charge_e": 0.48}, "top_over_its_two_ends_eV": {"r²SCAN": [1.43, 1.38]}, "top_over_the_lowest_form_eV": {"r²SCAN": 1.96}}, {"hop": 4, "between_forms": ["D", "F"], "atoms_that_move_A": [["B", 2.74]], "B_at_the_top": {"height_A": -1.9, "neighbours_A": {"Rh": [1.86, 1.9, 2.01]}, "next_atom_beyond_those_A": 2.25, "Voronoi_volume_A3": 10.0, "Bader_charge_e": 0.63}, "top_over_its_two_ends_eV": {"r²SCAN": [1.57, 1.46]}, "top_over_the_lowest_form_eV": {"r²SCAN": 2.01}}], "lowest_route_along_[-101]": {"hops_in_a_repeat": 4, "repeat_A": {"[-101]": 2.69, "[1-21]": 9.31}, "highest_hop": 4, "migration_barrier_eV": {"r²SCAN": 2.01, "PBEsol": 2.11, "RPBE": 1.85}}, "lowest_route_along_[1-21]": {"hops_in_a_repeat": 4, "repeat_A": {"[-101]": 2.69, "[1-21]": 9.31}, "highest_hop": 4, "migration_barrier_eV": {"r²SCAN": 2.01, "PBEsol": 2.11, "RPBE": 1.85}}}], "result": {"in the perfect crystal": {"carried_in_r²SCAN_by": "B as an interstitial", "activation_energy_eV": {"r²SCAN": 2.17, "PBEsol": 2.31, "RPBE": 2.04}}, "along [-101]": {"carried_in_r²SCAN_by": "B as an interstitial", "activation_energy_eV": {"r²SCAN": 2.01, "PBEsol": 2.11, "RPBE": 1.85}}, "along [1-21]": {"carried_in_r²SCAN_by": "B as an interstitial", "activation_energy_eV": {"r²SCAN": 2.01, "PBEsol": 2.11, "RPBE": 1.85}}, "segregation_energy_eV_negative_if_bound": {"r²SCAN": -1.05, "PBEsol": -1.23, "RPBE": -1.03}, "easiest_top_over_the_lowest_state_in_the_perfect_crystal_eV": {"r²SCAN": 0.96, "PBEsol": 0.87, "RPBE": 0.81}, "easiest_direction_less_the_perfect_crystal_eV": {"r²SCAN": -0.16, "PBEsol": -0.2, "RPBE": -0.2}, "agreement": "The methods agree on the sign. In r²SCAN, PBEsol and RPBE the activation energy is lower along the interface. They span 0.04 eV, or 20% of the largest.", "with_the_segregation_energy_counted": {"about": "That difference plus the segregation energy is the change in the activation energy of the flux of B, while it's dilute and in equilibrium with the perfect crystal. A strongly bound one soon fills its sites, and then gains less.", "easiest_direction_less_the_perfect_crystal_eV": {"r²SCAN": -1.21, "PBEsol": -1.43, "RPBE": -1.23}, "agreement": "The methods agree on the sign. In r²SCAN, PBEsol and RPBE that flux has a lower activation energy along the interface. They span 0.22 eV, or 15% of the largest."}, "log10_rates": {"about": "The common logarithm of (kT/h) exp(−E/kT), per second, with that activation energy as E. The prefactor is assumed, and entropies and correlation are left out, so it may be off by a few powers of ten.", "at_100_C": {"easiest direction": {"r²SCAN": -14.3, "PBEsol": -15.6, "RPBE": -12.1, "spread": 3.5}, "perfect crystal": {"r²SCAN": -16.4, "PBEsol": -18.3, "RPBE": -14.7, "spread": 3.6}}, "at_400_C": {"easiest direction": {"r²SCAN": -1.9, "PBEsol": -2.7, "RPBE": -0.7, "spread": 2.0}, "perfect crystal": {"r²SCAN": -3.1, "PBEsol": -4.1, "RPBE": -2.1, "spread": 2.0}}}}, "structures": {"of": "B as an interstitial, at the interface, relaxed in r²SCAN", "cell_A": [[-2.6874, 9.3093, 0.0], [-10.7495, 0.0, 0.0], [0.4083, 1.3822, 21.9983]], "interface_at_z_A": 11.0, "symbols": "Rh Rh Rh Rh Rh Rh Rh Rh Rh Rh Rh Rh Rh Rh Rh Rh Ti N Ti N Ti N Ti N Ti N Ti N Ti N Ti N Ti N Ti N Ti N Rh Rh Rh Rh Rh Rh Rh Rh Rh Rh Rh Rh Rh Rh Rh Rh Rh Rh Rh Rh Rh Rh Rh Rh Rh Rh Rh Rh Rh Rh Rh Rh Rh Rh Rh Rh Rh Rh Rh Rh Rh Rh Rh Rh Rh Rh Rh Rh Rh Rh Rh Rh Rh Rh Rh Rh Rh Rh Rh Rh Rh Rh Rh Rh Rh Rh Rh Rh Rh Rh Rh Rh Rh Rh Rh Rh Rh Rh Rh Rh Ti N Ti N Ti N Ti N Ti N Ti N Ti N Ti N Ti N Ti N Ti N Ti N Ti N Ti N Ti N Ti N Ti N Ti N Ti N Ti N Ti N Ti N Ti N Ti N Ti N Ti N Ti N Ti N Ti N Ti N Ti N Ti N Ti N B", "lowest_form_A": [[5.76, -7.29, 20.66], [4.38, -4.93, 20.77], [3.11, -2.59, 20.96], [1.81, -0.27, 21.0], [8.55, -7.26, 20.82], [7.18, -5.03, 20.66], [5.83, -2.7, 20.61], [4.49, -0.32, 20.63], [11.23, -7.2, 20.64], [9.87, -4.83, 20.61], [8.54, -2.48, 20.64], [7.21, -0.22, 20.82], [3.15, -7.24, 21.02], [12.56, -4.92, 21.0], [11.26, -2.58, 20.88], [9.95, -0.22, 20.7], [7.89, -3.77, 18.52], [9.98, -4.24, 18.52], [10.33, -2.04, 18.58], [1.68, -2.5, 18.47], [9.61, -6.38, 18.53], [11.68, -6.76, 18.55], [12.03, -4.56, 18.64], [3.41, -5.01, 18.53], [3.79, -2.94, 18.59], [5.83, -3.29, 18.49], [8.59, 0.44, 18.55], [10.68, 0.02, 18.56], [3.0, -7.14, 18.62], [5.12, -7.55, 18.54], [5.5, -5.48, 18.55], [7.53, -5.84, 18.49], [2.09, -0.39, 18.62], [4.13, -0.77, 18.51], [7.22, -7.97, 18.54], [6.56, 0.89, 18.38], [6.18, -1.16, 18.54], [8.28, -1.7, 18.51], [4.05, -0.11, 0.95], [5.4, -7.08, 0.95], [4.08, -4.74, 1.04], [2.75, -2.4, 1.11], [6.76, -0.08, 0.98], [8.1, -7.07, 0.95], [6.76, -4.76, 0.9], [5.4, -2.44, 0.94], [9.43, -0.09, 1.05], [10.76, -7.06, 1.02], [9.43, -4.71, 0.95], [8.11, -2.39, 0.97], [1.41, -0.08, 1.13], [2.75, -7.07, 1.15], [12.14, -4.75, 1.15], [10.79, -2.42, 1.1], [5.41, -0.86, 3.17], [6.76, -7.84, 3.17], [5.44, -5.51, 3.18], [4.1, -3.18, 3.23], [8.08, -0.86, 3.17], [9.42, -7.84, 3.16], [8.09, -5.52, 3.13], [6.75, -3.2, 3.14], [10.8, -0.86, 3.23], [12.12, -7.84, 3.22], [10.76, -5.52, 3.21], [9.42, -3.19, 3.18], [2.76, -0.85, 3.25], [4.11, -7.83, 3.26], [2.76, -5.51, 3.26], [1.4, -3.19, 3.25], [6.74, -1.63, 5.37], [8.08, -8.61, 5.4], [6.75, -6.29, 5.42], [5.42, -3.96, 5.43], [9.43, -1.63, 5.34], [10.77, -8.62, 5.35], [9.42, -6.29, 5.36], [8.07, -3.96, 5.35], [1.41, -1.62, 5.41], [2.75, -8.61, 5.38], [12.14, -6.29, 5.36], [10.79, -3.96, 5.35], [4.1, -1.62, 5.46], [5.44, -8.61, 5.46], [4.1, -6.28, 5.44], [2.76, -3.94, 5.43], [8.09, -2.39, 7.5], [6.75, -0.06, 7.54], [8.1, -7.06, 7.58], [6.76, -4.74, 7.6], [10.78, -2.41, 7.49], [9.45, -0.08, 7.49], [10.8, -7.06, 7.49], [9.44, -4.71, 7.49], [2.77, -2.37, 7.63], [1.39, -0.07, 7.59], [2.73, -7.05, 7.53], [12.14, -4.73, 7.5], [5.42, -2.4, 7.67], [4.1, -0.08, 7.77], [5.45, -7.05, 7.71], [4.1, -4.7, 7.68], [9.43, -3.17, 9.69], [8.12, -0.85, 9.69], [9.51, -7.83, 9.71], [8.16, -5.49, 9.74], [12.1, -3.1, 9.66], [10.75, -0.85, 9.73], [12.15, -7.85, 9.7], [10.75, -5.52, 9.69], [4.04, -3.15, 10.09], [2.66, -0.8, 10.01], [4.02, -7.84, 9.77], [2.73, -5.54, 9.72], [6.81, -3.2, 9.77], [5.51, -0.89, 10.01], [6.82, -7.85, 10.07], [5.42, -5.52, 10.07], [1.6, -2.38, 12.12], [3.75, -2.95, 12.2], [4.11, -0.81, 12.16], [6.18, -1.24, 12.18], [3.46, -5.11, 12.17], [5.46, -5.48, 12.21], [5.85, -3.34, 12.12], [7.9, -3.79, 12.31], [8.3, -1.71, 12.01], [10.34, -2.09, 12.31], [5.07, -7.6, 12.12], [7.16, -8.0, 12.19], [7.53, -5.92, 12.11], [9.61, -6.34, 12.33], [9.87, -4.24, 12.02], [12.05, -4.62, 12.37], [9.27, -8.48, 12.09], [8.63, 0.45, 12.3], [11.66, -6.82, 12.02], [3.0, -7.15, 12.34], [10.68, 0.12, 12.06], [2.04, -0.4, 12.19], [3.74, -2.94, 14.29], [5.82, -3.35, 14.27], [6.19, -1.24, 14.3], [8.27, -1.66, 14.28], [5.46, -5.47, 14.34], [7.53, -5.9, 14.28], [7.91, -3.78, 14.32], [9.98, -4.2, 14.31], [10.34, -2.08, 14.31], [1.67, -2.49, 14.28], [7.16, -8.0, 14.31], [6.56, 0.87, 14.25], [9.63, -6.32, 14.3], [11.69, -6.74, 14.32], [12.05, -4.61, 14.34], [3.38, -5.04, 14.3], [8.64, 0.44, 14.31], [10.71, 0.03, 14.3], [3.0, -7.16, 14.34], [5.09, -7.58, 14.28], [2.03, -0.39, 14.34], [4.11, -0.81, 14.26], [5.82, -3.31, 16.4], [7.9, -3.77, 16.44], [8.28, -1.68, 16.41], [10.35, -2.08, 16.46], [7.53, -5.87, 16.39], [9.62, -6.31, 16.44], [9.99, -4.21, 16.44], [12.06, -4.62, 16.48], [1.67, -2.5, 16.43], [3.75, -2.91, 16.43], [6.56, 0.87, 16.37], [8.64, 0.45, 16.45], [11.69, -6.74, 16.45], [3.02, -7.16, 16.49], [3.39, -5.04, 16.43], [5.46, -5.46, 16.44], [10.71, 0.04, 16.44], [2.04, -0.38, 16.46], [5.09, -7.58, 16.42], [7.17, -7.99, 16.42], [4.11, -0.79, 16.38], [6.19, -1.23, 16.42], [12.1, -4.64, 10.95]], "top_of_the_easiest_route_A": [[5.76, -7.29, 20.66], [4.38, -4.93, 20.77], [3.11, -2.59, 20.96], [1.81, -0.27, 21.0], [8.55, -7.26, 20.82], [7.18, -5.03, 20.66], [5.83, -2.7, 20.61], [4.49, -0.32, 20.63], [11.23, -7.2, 20.64], [9.87, -4.83, 20.61], [8.54, -2.48, 20.64], [7.21, -0.22, 20.82], [3.15, -7.24, 21.02], [12.56, -4.92, 21.0], [11.26, -2.58, 20.88], [9.95, -0.22, 20.7], [7.89, -3.77, 18.52], [9.98, -4.24, 18.52], [10.33, -2.04, 18.58], [1.68, -2.5, 18.47], [9.61, -6.38, 18.53], [11.68, -6.76, 18.55], [12.03, -4.56, 18.64], [3.41, -5.01, 18.53], [3.79, -2.94, 18.59], [5.83, -3.29, 18.49], [8.59, 0.44, 18.55], [10.68, 0.02, 18.56], [3.0, -7.14, 18.62], [5.12, -7.55, 18.54], [5.5, -5.48, 18.55], [7.53, -5.84, 18.49], [2.09, -0.39, 18.62], [4.13, -0.77, 18.51], [7.22, -7.97, 18.54], [6.56, 0.89, 18.38], [6.18, -1.16, 18.54], [8.28, -1.7, 18.51], [4.03, -0.12, 0.93], [5.39, -7.09, 0.94], [4.08, -4.76, 1.02], [2.74, -2.41, 1.11], [6.76, -0.09, 0.97], [8.1, -7.07, 0.94], [6.75, -4.77, 0.89], [5.39, -2.45, 0.93], [9.43, -0.1, 1.05], [10.76, -7.07, 1.01], [9.43, -4.72, 0.96], [8.1, -2.4, 0.97], [1.4, -0.08, 1.14], [2.74, -7.07, 1.14], [12.14, -4.75, 1.15], [10.78, -2.43, 1.1], [5.4, -0.88, 3.13], [6.75, -7.85, 3.13], [5.42, -5.53, 3.17], [4.08, -3.21, 3.2], [8.07, -0.87, 3.17], [9.44, -7.84, 3.12], [8.08, -5.52, 3.12], [6.74, -3.21, 3.13], [10.78, -0.87, 3.24], [12.12, -7.85, 3.22], [10.76, -5.52, 3.21], [9.41, -3.2, 3.19], [2.74, -0.87, 3.24], [4.09, -7.84, 3.26], [2.75, -5.52, 3.27], [1.39, -3.2, 3.27], [6.72, -1.65, 5.34], [8.12, -8.59, 5.26], [6.73, -6.31, 5.39], [5.39, -3.99, 5.41], [9.44, -1.66, 5.36], [10.79, -8.63, 5.33], [9.42, -6.29, 5.33], [8.06, -3.98, 5.34], [1.4, -1.62, 5.46], [2.74, -8.63, 5.41], [12.14, -6.3, 5.38], [10.78, -3.97, 5.37], [4.07, -1.68, 5.37], [5.42, -8.62, 5.42], [4.08, -6.3, 5.46], [2.73, -3.97, 5.46], [8.05, -2.41, 7.47], [6.76, -0.07, 7.47], [8.08, -7.07, 7.51], [6.72, -4.77, 7.57], [10.76, -2.43, 7.53], [9.43, -0.11, 7.51], [10.76, -7.08, 7.49], [9.4, -4.74, 7.48], [2.73, -2.41, 7.73], [1.4, -0.1, 7.71], [2.7, -7.08, 7.57], [12.09, -4.75, 7.55], [5.4, -2.46, 7.61], [4.21, -0.13, 7.39], [5.43, -7.08, 7.77], [4.07, -4.74, 7.73], [9.32, -3.22, 9.68], [7.96, -0.88, 9.65], [9.38, -7.85, 9.67], [8.06, -5.53, 9.72], [11.93, -3.26, 9.76], [10.5, -0.91, 9.77], [12.02, -7.86, 9.74], [10.69, -5.54, 9.71], [3.87, -3.18, 10.14], [2.24, -0.92, 10.32], [3.88, -7.82, 9.86], [2.56, -5.55, 9.76], [6.7, -3.22, 9.74], [5.37, -0.91, 9.98], [6.69, -7.81, 10.16], [5.3, -5.51, 10.12], [1.63, -2.58, 12.25], [3.76, -2.95, 12.24], [4.1, -0.8, 12.24], [6.18, -1.23, 12.18], [3.37, -5.06, 12.12], [5.46, -5.45, 12.23], [5.83, -3.34, 12.11], [7.92, -3.79, 12.31], [8.33, -1.73, 12.0], [10.36, -2.11, 12.33], [5.06, -7.54, 12.19], [7.17, -7.99, 12.23], [7.58, -5.87, 12.15], [9.62, -6.31, 12.31], [9.99, -4.22, 11.95], [12.05, -4.62, 12.35], [9.29, -8.48, 12.04], [8.65, 0.46, 12.29], [11.7, -6.67, 12.05], [3.02, -7.14, 12.31], [10.69, 0.12, 12.1], [2.03, -0.4, 12.3], [3.76, -2.95, 14.33], [5.83, -3.34, 14.28], [6.21, -1.23, 14.3], [8.27, -1.66, 14.28], [5.46, -5.45, 14.33], [7.54, -5.88, 14.28], [7.92, -3.77, 14.31], [9.98, -4.2, 14.34], [10.32, -2.07, 14.32], [1.67, -2.51, 14.32], [7.18, -7.99, 14.31], [6.56, 0.88, 14.25], [9.64, -6.31, 14.29], [11.69, -6.74, 14.31], [12.05, -4.62, 14.35], [3.38, -5.04, 14.31], [8.64, 0.46, 14.29], [10.71, 0.04, 14.31], [3.01, -7.15, 14.36], [5.09, -7.57, 14.3], [2.02, -0.39, 14.34], [4.12, -0.81, 14.29], [5.82, -3.31, 16.4], [7.91, -3.77, 16.44], [8.27, -1.67, 16.42], [10.35, -2.08, 16.47], [7.54, -5.86, 16.39], [9.62, -6.31, 16.44], [9.99, -4.2, 16.46], [12.06, -4.62, 16.49], [1.67, -2.5, 16.44], [3.76, -2.91, 16.45], [6.57, 0.88, 16.37], [8.64, 0.45, 16.44], [11.69, -6.73, 16.45], [3.02, -7.15, 16.49], [3.39, -5.04, 16.45], [5.46, -5.45, 16.44], [10.71, 0.04, 16.45], [2.04, -0.37, 16.47], [5.09, -7.57, 16.42], [7.17, -7.98, 16.43], [4.12, -0.78, 16.39], [6.2, -1.22, 16.42], [3.46, -0.12, 9.1]]}, "run_times": ["search for forms and paths on the learned potential PET-MAD, 11 runs (108 to 185 atoms): 2 to 699 s each on 8 vCPUs (AMD EPYC, Intel Xeon).", "search for forms and paths on the learned potential PET-MAD (185 atoms): 3,843 s on 16 vCPUs (AMD EPYC).", "force constants on the learned potential PET-MAD, from which DFT's optimiser starts, 6 runs (184 to 185 atoms): 73 to 291 s each on 8 vCPUs (AMD EPYC, Intel Xeon).", "r²SCAN relaxations of forms, paths and saddles in the DFT code, 7 runs (184 to 185 atoms): 17 to 92 s each on one H100.", "r²SCAN single point, with a search for lower electronic states, in the DFT code, 16 runs (108 to 185 atoms): 37 to 72 s each on one H100.", "PBEsol stresses of the perfect crystal, for its lattice, in the DFT code (1 atoms): 6 s on 16 vCPUs (AMD EPYC).", "PBEsol single point, with a search for lower electronic states, in the DFT code, 8 runs (108 to 185 atoms): 23 to 32 s each on one H100.", "RPBE stresses of the perfect crystal, for its lattice, in the DFT code (1 atoms): 5 s on 16 vCPUs (AMD EPYC).", "RPBE single point, with a search for lower electronic states, in the DFT code, 8 runs (108 to 185 atoms): 23 to 34 s each on one H100.", "r²SCAN single point, with a search for lower electronic states, in the DFT code (184 atoms): 64 s on one H200.", "PBEsol single point, with a search for lower electronic states, in the DFT code, 2 runs (108 to 184 atoms): 21 to 29 s each on one H200.", "RPBE single point, with a search for lower electronic states, in the DFT code, 2 runs (108 to 184 atoms): 22 to 34 s each on one H200.", "r²SCAN relaxations of forms, paths and saddles in the DFT code, 5 runs (108 to 109 atoms): 306 to 1,231 s each on 8 vCPUs (AMD EPYC, Intel Xeon)."]}